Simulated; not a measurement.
{"formula": "InSeCl", "space_group": "P2_1/c", "property": "Bader charges", "method": {"name": "r²SCAN+rVV10, with Bader's analysis of the density", "program": "our DFT code", "known_error": "In our tests on over 100 crystals, our DFT code's and VASP's mean charges of an element differed by 0.01 e in the median, and by about 0.3 e at most, in perchlorates, where our DFT code's match a calculation with all the electrons."}, "notes": ["A Bader charge is not an oxidation state: in a salt it's usually smaller, and in an alloy it also counts how the atoms share the space.", "Our own script averages the atoms' charges, and gives any maximum of the density on a bond between two like atoms of a non-metal or metalloid to those atoms.", "The remaining notes are on the crystal's structure and ground state.", "The gap in r²SCAN+rVV10 is typically 20 to 30% too narrow, by our tests."], "values": {"mean_charges_e": {"In": 1.36, "Se": -0.69, "Cl": -0.67}, "mean_basin_volumes_Å3": {"In": 16.4, "Se": 33.0, "Cl": 29.9}}, "structure": {"cell": {"a": 6.665, "b": 7.504, "c": 6.892, "beta": 112.87}, "sites": [["In", "4e", 0.0278, 0.1257, 0.2342], ["Se", "4e", 0.2496, 0.1199, 0.9822], ["Cl", "4e", 0.2457, 0.6232, 1.0096]], "relaxed_in": "r²SCAN+rVV10", "starting_structure": "a guess, made by putting other elements into another crystal's structure, and relaxing or resizing it with learned potentials"}, "ground_state": {"method": "r²SCAN+rVV10", "program": "our DFT code", "energy_above_hull_meV_per_atom": 0, "magnetic_order": "none"}, "run_times": {"this_property": ["Our DFT code, r²SCAN+rVV10 single point with Bader charges (12 atoms, 120 k-points): 15 s on 16 vCPUs (Intel Xeon)."]}}